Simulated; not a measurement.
{"material": "R-3m NaTmS₂(10-14) on Cmc2₁ Rb₂S₃(010)", "family": "junctions of semiconductors and insulators", "design": {"substrate": "Rb2S3", "film": "NaTmS2", "fit": 1}, "method": "One abrupt interface between two stoichiometric slabs in vacuum, at 0 K, with the film strained to the substrate. Indices are on the axes of each space group's standard setting. Each crystal was relaxed beforehand in r²SCAN+rVV10 in VASP. The learned potential PET-MAD ranked its faces and endings, and with D3 chose the arrangement, and but for magnetic metals and some other magnets set the film's thinning and inner displacements and each slab's far face, which DFT holds as they are. r²SCAN+rVV10 in our DFT code (PAW, 480 eV, dipole correction) relaxed up to 6 Å on each side of the interface, and the same atoms of each slab alone, for up to three pairs of endings. The values are those of the pair with the highest work of separation less the cost of its two cuts, which is the potential's less what the bare slabs gain in DFT. Band edges are those of the unstrained bulk crystals in HSE06, plus any spin–orbit shift from r²SCAN in VASP, lined up by the atoms' potentials in each slab's middle, and followed to the interface along any field there.", "check_against_measurements": {"summary": "The valence offsets were compared with published measurements on 103 pairs, whatever face was measured, and the conduction offsets on 40, many of them derived from measured gaps. They were 0.91 and 0.93 eV off (root mean square). Half of the valence offsets were within 0.38 eV, but 19 missed by over 1 eV, and the worst by 3.9 eV. Sorted afterwards, those with a face that is said to be made neutral by a partly filled plane, or with a warning of a field, did no better than predicting no change, and those with a gap of over 6 eV were about 1.2 eV off. The work and the dipole are unchecked. About a fifth of the library was added after this comparison: most of its magnets, ordered alloys and semimetals, every crystal of over 24 atoms, and those with Pr, Nd or a noble gas.", "properties": {"valence offset": {"bar": "missed, with a mean error in a change of 0.92 eV, against a bar of 0.35 and 1.76 for predicting no change", "least_change_taken_as_resolved": "0.95 eV"}, "conduction offset": {"bar": "missed, with a mean error in a change of 0.70 eV, against a bar of 0.35 and 1.42 for predicting no change", "least_change_taken_as_resolved": "0.95 eV"}}}, "known_limit": "Where our DFT code holds a lanthanide's 4f shell in the core, it uses pslibrary's PAW files with an added f projector. That projector was set by agreement with VASP, so a repeat in VASP isn't wholly independent.", "warnings": ["The 4f electrons of Tm are held in the core, as for a trivalent atom, by pslibrary's PAW files with an added f projector that was set by agreement with VASP.", "Nothing tests how far the two crystals would react in time, or whether this interface could be grown. Other faces, endings or oxygen contents can give very different values."], "substrate": {"formula": "Rb2S3", "space_group": "Cmc2_1", "lattice_lengths_A": [7.463, 10.368, 7.638], "face": "(010)", "cells_in_the_ending": 1, "outer_planes_before_relaxing": "Rb, Rb at 0.3 Å, S₂ at 0.9 Å, S at 1.4 Å", "on_the_relaxed_bare_face": "each element's outermost atom lies at a depth of 0.0 Å for Rb and 0.7 Å for S", "hse06_gap_eV": 2.4, "r2scan_rvv10_gap_without_spin_orbit_coupling_eV": 1.59, "spin_orbit_coupling_included": true, "bare_ionisation_energy_eV": 3.43, "bare_electron_affinity_eV": 1.04}, "film": {"formula": "NaTmS2", "space_group": "R-3m", "lattice_lengths_A": [3.896, 3.896, 19.649], "face": "(10-14)", "cells_in_the_ending": 1, "outer_planes_before_relaxing": "NaTmS₂, NaTmS₂ at 2.9 Å", "on_the_relaxed_bare_face": "each element's outermost atom lies at a depth of 0.0 Å for S, 0.1 Å for Na and 0.4 Å for Tm", "note": "The lattice lengths are the unstrained crystal's, and the bare levels the strained film's.", "hse06_gap_eV": 3.17, "r2scan_rvv10_gap_without_spin_orbit_coupling_eV": 2.67, "spin_orbit_coupling_included": true, "bare_ionisation_energy_eV": 5.75, "bare_electron_affinity_eV": 2.58}, "fit": "2 cells of NaTmS₂(10-14) on 1 of Rb₂S₃(010), with [1-210] along [100], in 57.0 Å² and 96 atoms; the film is strained by −3.9% and −4.2% in the plane and +2.5% along its normal", "values": {"valence_offset_eV": -0.32, "conduction_offset_eV": 0.45, "work_of_separation_J_per_m2": 0.67, "shortest_distance_across_A": 2.88, "interface_dipole_eV": 1.99, "alignment": "straddling (type I), with the lower conduction edge in Rb₂S₃ and the higher valence edge in Rb₂S₃"}, "standard_errors": {}, "definitions": {"valence_offset_eV": "The film's valence edge less the substrate's.", "conduction_offset_eV": "The film's conduction edge less the substrate's.", "work_of_separation_J_per_m2": "The energy to part the interface into two relaxed slabs, with the film still strained.", "shortest_distance_across_A": "The shortest distance between an atom of the substrate and one of the film.", "interface_dipole_eV": "How far joining raises the film's levels against the substrate's, from where a common vacuum level puts them."}, "search": ["the learned potential PET-MAD, with D3's dispersion, relaxed 32 placings of 2 pairs of endings, and has a work of separation of 0.72 J/m² for this one", "Rb₂S₃ ends, before relaxing and in one cell of its face, in Rb, Rb at 0.3 Å, S₂ at 0.9 Å, S at 1.4 Å", "NaTmS₂ ends, before relaxing and in one cell of its face, in NaTmS₂, NaTmS₂ at 2.9 Å", "the potential has no spin, and was given Y in place of Tm"], "other_endings": ["in the same DFT with Rb₂S₃ ending in S, S₂ at 0.5 Å, Rb at 1.0 Å, Rb at 1.4 Å, which ranks 0.07 J/m² behind: valence offset −0.13 eV, conduction offset +0.64 eV, dipole +0.32 eV and work of separation 0.63 J/m², with a bare ionisation energy of 5.30 eV for Rb₂S₃ and Tm–S nearest across (its joined cell's furthest atom, of Rb, moved 0.83 Å)"], "bonding": "shortest distance across 2.88 Å (Tm–S, the film's atom first); contacts within 1.17 times their covalent radii and 0.7 Å of both atoms' shortest: Tm–S 3.5 per nm² at 2.88 Å, S–Rb 5.3 per nm² at 3.11–3.57 Å, Na–Rb 3.5 per nm² at 3.72 Å", "structure": {"cell_A": [[7.463, 0.0, 0.0], [0.0, 7.638, 0.0], [0.0, 0.0, 53.76]], "symbols": "Rb Rb S S S S S S Rb Rb Rb Rb S S S S S S Rb Rb Rb Rb S S S S S S Rb Rb Rb Rb S S S S S S Rb Rb S Na Tm S S Na Tm S S Na Tm S S Na Tm S S Na Tm S S Na Tm S S Na Tm S S Na Tm S S Na Tm S S Na Tm S S Na Tm S S Na Tm S S Na Tm S S Na Tm S", "substrate_atoms": 40, "positions_from_the_learned_potential_A": [[7.46, 7.51, 7.29], [3.73, 2.3, 7.48], [2.06, 5.1, 8.02], [5.41, 5.09, 8.02], [3.74, 6.26, 8.45], [7.46, 2.43, 9.4], [1.68, 1.26, 9.85], [5.77, 1.27, 9.84], [0.0, 5.9, 10.5], [3.73, 3.9, 10.81], [3.73, 0.02, 12.31], [0.0, 2.13, 12.65], [5.79, 5.07, 13.24], [1.67, 5.07, 13.24], [0.0, 6.24, 13.7], [3.73, 2.42, 14.61], [5.4, 1.25, 15.07], [2.06, 1.25, 15.07], [3.73, 5.95, 15.66], [0.0, 3.84, 16.01], [0.0, 0.02, 17.49], [3.73, 2.13, 17.83], [2.06, 5.07, 18.43], [5.4, 5.07, 18.43], [3.73, 6.24, 18.88], [0.0, 2.42, 19.8], [1.67, 1.25, 20.25], [5.79, 1.25, 20.25], [0.0, 5.95, 20.85], [3.73, 3.84, 21.19], [3.73, 0.1, 22.8], [0.01, 2.03, 23.12], [5.78, 5.12, 23.54], [1.68, 5.11, 23.53], [0.0, 6.27, 23.98], [3.74, 2.32, 25.29], [5.44, 1.23, 25.86], [2.05, 1.23, 25.86], [3.73, 5.75, 26.05], [0.0, 4.0, 26.17], [0.02, 6.33, 46.47], [5.62, 0.62, 46.24], [5.62, 4.56, 46.08], [0.02, 2.62, 46.11], [5.61, 4.48, 43.41], [0.02, 6.41, 43.37], [0.02, 2.56, 43.36], [1.88, 0.68, 43.21], [0.02, 2.64, 40.59], [5.61, 4.54, 40.44], [5.61, 0.72, 40.44], [0.02, 6.43, 40.3], [5.61, 0.8, 37.74], [0.02, 2.7, 37.59], [0.02, 6.52, 37.59], [1.88, 4.6, 37.45], [0.02, 6.6, 34.89], [5.61, 0.86, 34.74], [5.61, 4.68, 34.74], [0.02, 2.76, 34.6], [5.62, 4.74, 32.02], [0.02, 6.7, 31.97], [0.02, 2.81, 31.84], [1.88, 0.96, 31.6], [0.01, 2.94, 29.11], [5.65, 4.97, 29.3], [5.6, 1.02, 28.75], [0.01, 6.81, 28.27], [3.75, 6.33, 46.47], [1.89, 0.62, 46.24], [1.88, 4.56, 46.08], [3.75, 2.62, 46.11], [1.88, 4.48, 43.41], [3.75, 6.41, 43.37], [3.75, 2.56, 43.36], [5.62, 0.68, 43.21], [3.75, 2.64, 40.59], [1.88, 4.54, 40.44], [1.88, 0.72, 40.44], [3.75, 6.43, 40.3], [1.88, 0.8, 37.74], [3.75, 2.7, 37.59], [3.75, 6.52, 37.59], [5.62, 4.6, 37.45], [3.75, 6.6, 34.89], [1.88, 0.86, 34.74], [1.88, 4.68, 34.74], [3.75, 2.76, 34.6], [1.88, 4.74, 32.02], [3.75, 6.69, 31.85], [3.75, 2.82, 31.77], [5.62, 0.96, 31.6], [3.74, 2.98, 29.0], [1.82, 4.99, 29.3], [1.89, 1.01, 28.75], [3.75, 6.81, 28.99]], "relaxed_positions_A": [[7.46, 7.51, 7.29], [3.73, 2.3, 7.48], [2.06, 5.1, 8.02], [5.41, 5.09, 8.02], [3.74, 6.26, 8.45], [7.46, 2.43, 9.4], [1.68, 1.26, 9.85], [5.77, 1.27, 9.84], [0.0, 5.9, 10.5], [3.73, 3.9, 10.81], [3.73, 0.02, 12.31], [0.0, 2.13, 12.65], [5.79, 5.07, 13.24], [1.67, 5.07, 13.24], [0.0, 6.24, 13.7], [3.73, 2.42, 14.61], [5.4, 1.25, 15.07], [2.06, 1.25, 15.07], [3.73, 5.95, 15.66], [0.0, 3.84, 16.01], [0.0, 0.02, 17.49], [3.73, 2.13, 17.83], [2.06, 5.07, 18.43], [5.4, 5.07, 18.43], [3.73, 6.24, 18.88], [0.0, 2.42, 19.8], [1.67, 1.25, 20.25], [5.79, 1.25, 20.25], [0.0, 5.95, 20.85], [3.73, 3.84, 21.19], [3.73, 0.12, 22.83], [0.0, 2.03, 23.14], [5.78, 5.11, 23.52], [1.68, 5.11, 23.52], [0.0, 6.26, 23.99], [3.74, 2.32, 25.35], [5.43, 1.23, 25.92], [2.05, 1.23, 25.92], [3.73, 5.77, 26.03], [0.0, 4.01, 26.18], [0.02, 6.27, 46.38], [5.61, 0.57, 46.15], [5.61, 4.5, 45.99], [0.02, 2.57, 46.02], [5.61, 4.43, 43.32], [0.01, 6.36, 43.28], [0.01, 2.51, 43.27], [1.88, 0.63, 43.12], [0.01, 2.58, 40.51], [5.61, 4.48, 40.36], [5.61, 0.66, 40.35], [0.01, 6.38, 40.21], [5.61, 0.75, 37.66], [0.01, 2.65, 37.51], [0.01, 6.46, 37.5], [1.88, 4.54, 37.36], [0.01, 6.55, 34.81], [5.61, 0.81, 34.66], [5.61, 4.63, 34.65], [0.01, 2.71, 34.51], [5.61, 4.68, 31.98], [0.01, 6.68, 31.89], [0.01, 2.79, 31.8], [1.87, 0.97, 31.56], [0.01, 2.9, 29.1], [5.64, 4.97, 29.28], [5.6, 1.02, 28.79], [0.01, 6.85, 28.35], [3.75, 6.27, 46.38], [1.88, 0.57, 46.15], [1.88, 4.5, 45.99], [3.75, 2.57, 46.02], [1.88, 4.43, 43.32], [3.74, 6.36, 43.28], [3.74, 2.51, 43.27], [5.61, 0.63, 43.12], [3.74, 2.58, 40.51], [1.88, 4.48, 40.36], [1.88, 0.66, 40.35], [3.75, 6.38, 40.21], [1.88, 0.75, 37.66], [3.74, 2.65, 37.51], [3.74, 6.46, 37.5], [5.61, 4.54, 37.36], [3.74, 6.55, 34.81], [1.88, 0.81, 34.66], [1.88, 4.63, 34.65], [3.75, 2.71, 34.51], [1.88, 4.68, 31.98], [3.74, 6.68, 31.82], [3.74, 2.8, 31.75], [5.62, 0.97, 31.56], [3.74, 2.94, 29.01], [1.84, 4.97, 29.28], [1.89, 1.02, 28.79], [3.74, 6.84, 28.95]], "largest_force_eV_per_A": 0.017}, "notes_on_the_results": {"warnings": ["In the slab of NaTmS₂, the elements' potentials have shifted from the bulk's by amounts that differ by 0.29 eV, and their mean places its edges."]}, "run_times": ["structure search with the learned potential PET-MAD and D3 (96 atoms): 182 s on 16 vCPUs (AMD EPYC).", "r²SCAN+rVV10 potentials and edges of a bulk crystal in our DFT code, 2 runs (4 to 10 atoms): 8 to 9 s each on 16 vCPUs (AMD EPYC, Intel Xeon).", "HSE06 band edges of a bulk crystal in our DFT code (10 atoms): 13 s on 16 vCPUs (AMD EPYC).", "HSE06 band edges of a bulk crystal in our DFT code (4 atoms): 19 s on 16 vCPUs (AMD EPYC).", "r²SCAN+rVV10 relaxation of a slab in our DFT code, 5 runs (40 to 96 atoms): 50 to 224 s each on 16 vCPUs (Intel Xeon).", "r²SCAN+rVV10 single point of a slab in our DFT code, 5 runs (40 to 96 atoms): 48 to 267 s each on 16 vCPUs (Intel Xeon)."]}